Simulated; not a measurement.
{"formula": "Y5NiSb2", "space_group": "Pnma", "property": "magnetic ground state among collinear orders", "method": {"name": "r²SCAN+rVV10", "program": "dft", "known_error": "On metals of V to Ni other than oxides and halides in our tests, it told rightly whether a magnet has a net moment or is an antiferromagnet in 82 of 96, made strong magnets' net moments 14% too large on average, and gave moments to 13 of 22 that have no magnetic order. Its competing phases and elements may have used any of our builds. Put on one zero, their energies agreed within 0.13 meV per atom in nine of ten, but about one magnetic run in fifty ended in another state."}, "notes": ["The moments are spins alone, and a site's is that within a sphere whose radius is about 0.4 of its atom's shortest bond.", "A label such as Y1 counts that element's sites, in the structure's order.", "The values with spin–orbit coupling rest on a further run, with no atom moved and the spins started along c. All the others leave it out.", "The polarisation is averaged over about 0.1 eV.", "Moments that are too large can reverse the polarisation's sign, as they do in iron.", "In our tests, without rVV10, r²SCAN made most magnetic metals' net moments too large, a few by over half. A weak moment can be several times too large, and even a large one may not be real."], "caution": "Some of these results are doubtful; see the notes after them.", "values": {"magnetic_order": "ferromagnetic", "kind_of_order_is_decided_in_this_method": false, "net_moment_μB_per_formula_unit": 1.12, "magnetisation_T": 0.062, "site_moments_μB": {"Y1": 0.11, "Y2": 0.06, "Y4": 0.06, "Ni": 0.12}, "spin_polarisation_at_fermi_level_percent": 37, "with_spin_orbit": {"net_spin_moment_μB_per_formula_unit": 1.12}, "without_it_on_the_same_k_points": {"net_spin_moment_μB_per_formula_unit": 1.12}, "list_of_orders": [{"order": "parallel spins", "energy_meV_per_magnetic_atom": 0}, {"order": "no moments", "energy_meV_per_magnetic_atom": 22}]}, "structure": {"cell": {"a": 12.14, "b": 8.745, "c": 7.96}, "sites": [["Y", "4c", 0.0009, 0.25, 0.0434], ["Y", "4c", 0.1927, 0.25, 0.6301], ["Y", "4c", 0.2944, 0.25, 0.1601], ["Y", "8d", 0.0675, 0.5371, 0.3201], ["Ni", "4c", 0.0113, 0.25, 0.4267], ["Sb", "8d", 0.1734, 0.0071, 0.9339]], "relaxed_in": "r²SCAN+rVV10", "starting_structure": "a guess, made by putting other elements into another crystal's structure, and relaxing or resizing it with learned potentials"}, "ground_state": {"method": "r²SCAN+rVV10", "program": "dft", "energy_above_hull_meV_per_atom": 0}, "notes_on_the_results": {"notes": ["A rougher run with slight opposed spins ended close enough in energy to parallel spins that those may not be the lowest, so the kind of order isn't decided.", "By their coarse meshes of k-points, the list's energies can be several meV off.", "DFT often gives a metal weak moments that the real one lacks, so this one's may not be real.", "This is the lowest state found from six collinear starts. The list's distances and energies, per magnetic atom, are from rougher runs with fewer k-points, on the structure relaxed from parallel spins. With the two compared states relaxed and with the full k-points, the best other state lies 20 meV per magnetic atom higher. Most of the moment lies outside the spheres of the atoms that count as magnetic, so these energies aren't couplings between those atoms' spins. One rougher run, whose opposed spins are slight within the atomic spheres, ended 7.6 meV per magnetic atom above parallel spins, and isn't counted among the other states. So parallel spins may lead by less or not at all. The atoms that count as magnetic here are 2/5 of the Y and all of the Ni."]}}